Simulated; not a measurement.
{"series": "On NiCl₂(10-14) with one added NiCl₂ unit, one Ni atom takes one PMe₃ after another", "what_changes": "their number", "about": "These values are gathered from the members' own records, and the series may have further members that aren't given here. A pair of members is compared in the methods that have both. The methods disagree on it if two put it in opposite orders, each by more than any stated margin, and it's otherwise too close to tell if one is within that margin. Signs are counted likewise. A percentage is null where the mean size is within the margin. Agreement between methods doesn't show that they're right.", "quantities": [{"quantity": "the energy to take up the last ligand, in eV", "methods_and_checks": ["A model of a step in thermal atomic layer etching. Materials and reagents are varied systematically, so this pair needn't be a known or workable etch. Each value is the energy of its equation's right side less the left, so a large positive one is a very unfavourable step. What isn't in square brackets is a gas. Each gas is the one written molecule, though some would condense or form dimers, as those of Al and Ga do strongly. Plane-wave PAW DFT, with no zero-point terms. Learned potentials proposed the structures, r²SCAN+rVV10 converged them, and any other method is a single point on those. RPBE has no dispersion term, so can put a state that dispersion binds, as it does a large adsorbed molecule, far too high. This sort of step hasn't been checked against measurements on surfaces. With two or more ligands on the atom, one search alone can miss a far lower form. "], "members": [{"member": "1", "note": "[surface] + PMe₃ → [Ni with 1 PMe₃]. It starts from a rebuilt surface, 0.07 eV below the prepared one in r²SCAN+rVV10, in which the Ni atom has moved 2.9 Å and has 4 Cl as neighbours. In r²SCAN+rVV10 another spin of the surface lies within 0.3 eV, which the other methods didn't calculate and may prefer. PMe₃ is trimethylphosphine. HSE06-D3(BJ), RPBE and rev-vdW-DF2 are less sure here. Its own record lists a doubt.", "r²SCAN+rVV10": -2.26, "HSE06-D3(BJ)": -2.22, "rev-vdW-DF2": -2.2, "RPBE": -1.37, "ωB97M-V": -2.11}, {"member": "2", "note": "[Ni with 1 PMe₃] + PMe₃ → [Ni with 2 PMe₃]. It starts from a rebuilt surface, 0.07 eV below the prepared one in r²SCAN+rVV10, in which the Ni atom has moved 2.9 Å and has 4 Cl as neighbours. In r²SCAN+rVV10 another spin of the surface lies within 0.3 eV, which the other methods didn't calculate and may prefer. With 2 PMe₃, a form with a ligand on a neighbouring atom may lie lower. With 2 PMe₃, the Ni atom has moved 3.6 Å from its place in the rebuilt surface. The Ni ion's spin changes, on which methods differ much. PMe₃ is trimethylphosphine. HSE06-D3(BJ) and rev-vdW-DF2 are less sure here.", "r²SCAN+rVV10": -1.39, "HSE06-D3(BJ)": -1.16, "rev-vdW-DF2": -1.86, "RPBE": -0.49}], "agreement": {"margin": 0.03, "all methods but RPBE": {"on_each_member's_sign": {"agree": 2, "disagree": 0}, "on_each_pair's_order": {"agree": 1, "disagree": 0}}, "all methods": {"on_each_member's_sign": {"agree": 2, "disagree": 0}, "on_each_pair's_order": {"agree": 1, "disagree": 0}}, "HSE06-D3(BJ) against r²SCAN+rVV10": {"on_each_member's_sign": {"agree": 2, "disagree": 0}, "on_each_pair's_order": {"agree": 1, "disagree": 0}, "mean_difference": 0.135, "mean_absolute_difference_as_percent_of_the_mean_size": 7.4, "mean_absolute_difference_in_changes_between_members_as_percent_of_their_mean_size": 21.8}, "rev-vdW-DF2 against r²SCAN+rVV10": {"on_each_member's_sign": {"agree": 2, "disagree": 0}, "on_each_pair's_order": {"agree": 1, "disagree": 0}, "mean_difference": -0.205, "mean_absolute_difference_as_percent_of_the_mean_size": 14.5, "mean_absolute_difference_in_changes_between_members_as_percent_of_their_mean_size": 60.9}, "RPBE against r²SCAN+rVV10": {"on_each_member's_sign": {"agree": 2, "disagree": 0}, "on_each_pair's_order": {"agree": 1, "disagree": 0}, "mean_difference": 0.895, "mean_absolute_difference_as_percent_of_the_mean_size": 49.0, "mean_absolute_difference_in_changes_between_members_as_percent_of_their_mean_size": 1.1}}}, {"quantity": "the energy for the atom to leave with its ligands, in eV", "methods_and_checks": ["A model of a step in thermal atomic layer etching. Materials and reagents are varied systematically, so this pair needn't be a known or workable etch. Each value is the energy of its equation's right side less the left, so a large positive one is a very unfavourable step. What isn't in square brackets is a gas. Each gas is the one written molecule, though some would condense or form dimers, as those of Al and Ga do strongly. Plane-wave PAW DFT, with no zero-point terms. Learned potentials proposed the structures, r²SCAN+rVV10 converged them, and any other method is a single point on those. RPBE has no dispersion term, so can put a state that dispersion binds, as it does a large adsorbed molecule, far too high. This sort of step hasn't been checked against measurements on surfaces. With two or more ligands on the atom, one search alone can miss a far lower form. "], "members": [{"member": "1", "note": "[Ni with 1 PMe₃] → [vacancy] + NiCl₂(PMe₃). It starts from a rebuilt surface, 0.07 eV below the prepared one in r²SCAN+rVV10, in which the Ni atom has moved 2.9 Å and has 4 Cl as neighbours. In r²SCAN+rVV10 another spin of the surface lies within 0.3 eV, which the other methods didn't calculate and may prefer. In r²SCAN+rVV10 another spin of NiCl₂(PMe₃) lies within 0.3 eV, which the other methods didn't calculate and may prefer. The Ni ion's spin changes, on which methods differ much. HSE06-D3(BJ) and rev-vdW-DF2 are less sure here. Its own record lists a doubt.", "r²SCAN+rVV10": 2.08, "HSE06-D3(BJ)": 2.25, "rev-vdW-DF2": 1.29, "RPBE": 0.13, "ωB97M-V": 2.29}, {"member": "2", "note": "[Ni with 2 PMe₃] → [vacancy] + NiCl₂(PMe₃)₂. It starts from a rebuilt surface, 0.07 eV below the prepared one in r²SCAN+rVV10, in which the Ni atom has moved 2.9 Å and has 4 Cl as neighbours. With 2 PMe₃, a form with a ligand on a neighbouring atom may lie lower. In r²SCAN+rVV10 another spin of the surface lies within 0.3 eV, which the other methods didn't calculate and may prefer. With 2 PMe₃, the Ni atom has moved 3.6 Å from its place in the rebuilt surface. In r²SCAN+rVV10 another spin of NiCl₂(PMe₃)₂ lies within 0.3 eV, which the other methods didn't calculate and may prefer. rev-vdW-DF2 is less sure here.", "r²SCAN+rVV10": 1.81, "HSE06-D3(BJ)": 1.8, "rev-vdW-DF2": 1.62, "RPBE": -0.43}], "agreement": {"margin": 0.03, "all methods but RPBE": {"on_each_member's_sign": {"agree": 2, "disagree": 0}, "on_each_pair's_order": {"agree": 0, "disagree": 1}}, "all methods": {"on_each_member's_sign": {"agree": 1, "disagree": 1}, "on_each_pair's_order": {"agree": 0, "disagree": 1}}, "HSE06-D3(BJ) against r²SCAN+rVV10": {"on_each_member's_sign": {"agree": 2, "disagree": 0}, "on_each_pair's_order": {"agree": 1, "disagree": 0}, "mean_difference": 0.08, "mean_absolute_difference_as_percent_of_the_mean_size": 4.6, "mean_absolute_difference_in_changes_between_members_as_percent_of_their_mean_size": 66.7}, "rev-vdW-DF2 against r²SCAN+rVV10": {"on_each_member's_sign": {"agree": 2, "disagree": 0}, "on_each_pair's_order": {"agree": 0, "disagree": 1}, "mean_difference": -0.49, "mean_absolute_difference_as_percent_of_the_mean_size": 25.2, "mean_absolute_difference_in_changes_between_members_as_percent_of_their_mean_size": 222.2}, "RPBE against r²SCAN+rVV10": {"on_each_member's_sign": {"agree": 1, "disagree": 1}, "on_each_pair's_order": {"agree": 1, "disagree": 0}, "mean_difference": -2.1, "mean_absolute_difference_as_percent_of_the_mean_size": 107.7, "mean_absolute_difference_in_changes_between_members_as_percent_of_their_mean_size": 107.4}}}, {"quantity": "the energy of the whole removal from this site, in eV", "methods_and_checks": ["A model of a step in thermal atomic layer etching. Materials and reagents are varied systematically, so this pair needn't be a known or workable etch. Each value is the energy of its equation's right side less the left, so a large positive one is a very unfavourable step. What isn't in square brackets is a gas. Each gas is the one written molecule, though some would condense or form dimers, as those of Al and Ga do strongly. Plane-wave PAW DFT, with no zero-point terms. Learned potentials proposed the structures, r²SCAN+rVV10 converged them, and any other method is a single point on those. RPBE has no dispersion term, so can put a state that dispersion binds, as it does a large adsorbed molecule, far too high. This sort of step hasn't been checked against measurements on surfaces. With two or more ligands on the atom, one search alone can miss a far lower form. "], "members": [{"member": "1", "note": "[surface] + PMe₃ → [vacancy] + NiCl₂(PMe₃). It starts from a rebuilt surface, 0.07 eV below the prepared one in r²SCAN+rVV10, in which the Ni atom has moved 2.9 Å and has 4 Cl as neighbours. In r²SCAN+rVV10 another spin of NiCl₂(PMe₃) lies within 0.3 eV, which the other methods didn't calculate and may prefer. The Ni ion's spin changes, on which methods differ much. RPBE and rev-vdW-DF2 are less sure here. Its own record lists a doubt.", "r²SCAN+rVV10": -0.18, "HSE06-D3(BJ)": 0.03, "rev-vdW-DF2": -0.91, "RPBE": -1.24, "ωB97M-V": 0.17}, {"member": "2", "note": "[surface] + 2 PMe₃ → [vacancy] + NiCl₂(PMe₃)₂. It starts from a rebuilt surface, 0.07 eV below the prepared one in r²SCAN+rVV10, in which the Ni atom has moved 2.9 Å and has 4 Cl as neighbours. In r²SCAN+rVV10 another spin of NiCl₂(PMe₃)₂ lies within 0.3 eV, which the other methods didn't calculate and may prefer. The Ni ion's spin changes, on which methods differ much. RPBE and rev-vdW-DF2 are less sure here.", "r²SCAN+rVV10": -1.84, "HSE06-D3(BJ)": -1.58, "rev-vdW-DF2": -2.44, "RPBE": -2.29, "ωB97M-V": -1.41}], "agreement": {"margin": 0.03, "all methods but RPBE": {"on_each_member's_sign": {"agree": 1, "disagree": 1}, "on_each_pair's_order": {"agree": 1, "disagree": 0}}, "all methods": {"on_each_member's_sign": {"agree": 1, "disagree": 1}, "on_each_pair's_order": {"agree": 1, "disagree": 0}}, "HSE06-D3(BJ) against r²SCAN+rVV10": {"on_each_member's_sign": {"agree": 1, "disagree": 0, "too_close_to_tell": 1}, "on_each_pair's_order": {"agree": 1, "disagree": 0}, "mean_difference": 0.235, "mean_absolute_difference_as_percent_of_the_mean_size": 23.3, "mean_absolute_difference_in_changes_between_members_as_percent_of_their_mean_size": 3.0}, "rev-vdW-DF2 against r²SCAN+rVV10": {"on_each_member's_sign": {"agree": 2, "disagree": 0}, "on_each_pair's_order": {"agree": 1, "disagree": 0}, "mean_difference": -0.665, "mean_absolute_difference_as_percent_of_the_mean_size": 65.8, "mean_absolute_difference_in_changes_between_members_as_percent_of_their_mean_size": 7.8}, "ωB97M-V against r²SCAN+rVV10": {"on_each_member's_sign": {"agree": 1, "disagree": 1}, "on_each_pair's_order": {"agree": 1, "disagree": 0}, "mean_difference": 0.39, "mean_absolute_difference_as_percent_of_the_mean_size": 38.6, "mean_absolute_difference_in_changes_between_members_as_percent_of_their_mean_size": 4.8}, "RPBE against r²SCAN+rVV10": {"on_each_member's_sign": {"agree": 2, "disagree": 0}, "on_each_pair's_order": {"agree": 1, "disagree": 0}, "mean_difference": -0.755, "mean_absolute_difference_as_percent_of_the_mean_size": 74.8, "mean_absolute_difference_in_changes_between_members_as_percent_of_their_mean_size": 36.7}}}, {"quantity": "the energy of the whole removal from the bulk crystal, in eV", "methods_and_checks": ["A model of a step in thermal atomic layer etching. Materials and reagents are varied systematically, so this pair needn't be a known or workable etch. Each value is the energy of its equation's right side less the left, so a large positive one is a very unfavourable step. What isn't in square brackets is a gas. Each gas is the one written molecule, though some would condense or form dimers, as those of Al and Ga do strongly. Plane-wave PAW DFT, with no zero-point terms. Learned potentials proposed the structures, r²SCAN+rVV10 converged them, and any other method is a single point on those. RPBE has no dispersion term, so can put a state that dispersion binds, as it does a large adsorbed molecule, far too high. This sort of step hasn't been checked against measurements on surfaces. With two or more ligands on the atom, one search alone can miss a far lower form. "], "members": [{"member": "1", "note": "[Ni's share of the crystal] + PMe₃ → NiCl₂(PMe₃). In r²SCAN+rVV10 another spin of NiCl₂(PMe₃) lies within 0.3 eV, which the other methods didn't calculate and may prefer. The Ni ion's spin changes, on which methods differ much. Its own record lists a doubt.", "r²SCAN+rVV10": 0.89, "HSE06-D3(BJ)": 1.15, "rev-vdW-DF2": 0.09, "RPBE": -0.49, "ωB97M-V": 1.3}, {"member": "2", "note": "[Ni's share of the crystal] + 2 PMe₃ → NiCl₂(PMe₃)₂. In r²SCAN+rVV10 another spin of NiCl₂(PMe₃)₂ lies within 0.3 eV, which the other methods didn't calculate and may prefer. The Ni ion's spin changes, on which methods differ much.", "r²SCAN+rVV10": -0.77, "HSE06-D3(BJ)": -0.46, "rev-vdW-DF2": -1.44, "RPBE": -1.53, "ωB97M-V": -0.29}], "agreement": {"margin": 0.03, "all methods but RPBE": {"on_each_member's_sign": {"agree": 2, "disagree": 0}, "on_each_pair's_order": {"agree": 1, "disagree": 0}}, "all methods": {"on_each_member's_sign": {"agree": 1, "disagree": 1}, "on_each_pair's_order": {"agree": 1, "disagree": 0}}, "HSE06-D3(BJ) against r²SCAN+rVV10": {"on_each_member's_sign": {"agree": 2, "disagree": 0}, "on_each_pair's_order": {"agree": 1, "disagree": 0}, "mean_difference": 0.285, "mean_absolute_difference_as_percent_of_the_mean_size": 34.3, "mean_absolute_difference_in_changes_between_members_as_percent_of_their_mean_size": 3.0}, "rev-vdW-DF2 against r²SCAN+rVV10": {"on_each_member's_sign": {"agree": 2, "disagree": 0}, "on_each_pair's_order": {"agree": 1, "disagree": 0}, "mean_difference": -0.735, "mean_absolute_difference_as_percent_of_the_mean_size": 88.6, "mean_absolute_difference_in_changes_between_members_as_percent_of_their_mean_size": 7.8}, "ωB97M-V against r²SCAN+rVV10": {"on_each_member's_sign": {"agree": 2, "disagree": 0}, "on_each_pair's_order": {"agree": 1, "disagree": 0}, "mean_difference": 0.445, "mean_absolute_difference_as_percent_of_the_mean_size": 53.6, "mean_absolute_difference_in_changes_between_members_as_percent_of_their_mean_size": 4.2}, "RPBE against r²SCAN+rVV10": {"on_each_member's_sign": {"agree": 1, "disagree": 1}, "on_each_pair's_order": {"agree": 1, "disagree": 0}, "mean_difference": -1.07, "mean_absolute_difference_as_percent_of_the_mean_size": 128.9, "mean_absolute_difference_in_changes_between_members_as_percent_of_their_mean_size": 37.3}}}]}